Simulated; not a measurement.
{"formula": "CaLaPdSi3", "space_group": "Fmmm", "property": "orbital make-up of the electronic states", "method": {"name": "r²SCAN, with Löwdin's projections of the states", "program": "our DFT code", "known_error": "In our tests on 61 crystals, our DFT code and VASP agreed within 0.05 eV on a centre and 1 point on a share nine times in ten, but another choice of orbitals often changes a share by 10 to 60% of itself, and typically moves a centre by 0.1 eV, or by 0.3 for an early metal's d and 0.7 for a metal's p."}, "notes": ["Our DFT code projects the states on free atoms' orbitals, made orthogonal by Löwdin's method, and our own script averages over energy, so counts and shares are approximate.", "A shell's centre is the mean energy of the middle 80% of its filled states, over all its element's atoms, and its marks are the means around their 10% and 90% points. Its count includes its share of the bonds, so a formally empty shell has one too.", "Energies are from the Fermi level, and states are counted down to −12 eV, or −17 for La 5d and Si 3p. A shell may have gaps between its marks, so its centre is a mean and needn't be a level. Weight in a distant band can pull a mark far out, and the centre too.", "Densities of states are of both spins, and are converged to about 5%, except beside narrow peaks and in dips. Those at the Fermi level are averaged over about 0.1 eV, so beside a steep edge they take in its tail.", "The rest of the states lies in shells that aren't named, such as most elements' outer s, or in no orbital, as between the atoms. Most metals' empty p shells aren't projected on, so their neighbours' counts and shares take in part of that weight.", "The empty d shell of Ca is projected on for the shares, and not for the counts.", "The d shells of Ca and La are wide enough to take in part of the neighbours' states, so their weight in the filled states and at the Fermi level can be too high.", "The f shell of La is empty in the free atom, so its count is mixed in from other states, and its weight in the filled states and at the Fermi level depends much on the projection."], "structure": {"cell": {"a": 8.304, "b": 8.713, "c": 14.234}, "sites": [["Ca", "8f", 0.25, 0.25, 0.25], ["La", "8h", 0, 0.2529, 0], ["Pd", "8i", 0, 0, 0.1659], ["Si", "8i", 0, 0, 0.3332], ["Si", "16n", 0.247, 0, 0.4162]], "relaxed_in": "r²SCAN", "starting_structure": "a guess, made by putting other elements into another crystal's structure, and relaxing or resizing it with learned potentials"}, "values": {"filled_shells": {"La 5d": {"electrons_per_atom": 2.2, "centre_eV": -2.55, "lower_mark_eV": -8.0, "upper_mark_eV": -0.6}, "La 4f": {"electrons_per_atom": 0.2, "centre_eV": -1.82, "lower_mark_eV": -5.4, "upper_mark_eV": -0.3}, "Pd 4d": {"electrons_per_atom": 9.4, "centre_eV": -3.54, "lower_mark_eV": -4.8, "upper_mark_eV": -2.0}, "Si 3p": {"electrons_per_atom": 3.1, "centre_eV": -2.99, "lower_mark_eV": -6.9, "upper_mark_eV": -0.8}}, "states_at_the_fermi_level_per_eV_per_atom": 0.19, "mean_states_per_eV_per_atom_in_ranges_from_the_fermi_level": {"−1.5 to 0 eV": 0.47, "−0.3 to 0 eV": 0.2, "0 to 0.3 eV": 0.2, "0 to 1.5 eV": 0.33}, "shares_at_the_fermi_level_percent": {"Si 3p": 42, "La 5d": 24, "Ca 3d": 13, "Pd 4d": 6, "La 4f": 4, "the rest": 11}, "states_at_the_fermi_level_per_eV_per_atom_of_its_element": {"Ca 3d": 0.15, "La 5d": 0.27, "La 4f": 0.045, "Pd 4d": 0.062, "Si 3p": 0.16}}, "ground_state": {"method": "r²SCAN", "program": "our DFT code", "energy_above_hull_meV_per_atom": 0, "magnetic_order": "none"}, "notes_on_the_results": {"notes": ["Within 1.5 eV of the Fermi level the density of states, per eV and atom and averaged over about 0.1 eV, is highest (0.70) at −1.40 eV. It stays above half of that from −2.58 to −0.38 eV, which reaches beyond those 1.5 eV. Within 1.5 eV of the Fermi level it is lowest (0.18) at +0.10 eV."]}, "run_times": {"this_property": ["Our DFT code, r²SCAN single point with density of states, 2 runs (12 atoms, 7×7×7 k-mesh, 12×12×12 k-mesh for the density of states): 37 to 39 s each on 16 vCPUs (AMD EPYC).", "Of these, the runs added for the analysis of the shells (methods run: r²SCAN) used 10 vCPU-minutes.", "Of these, the runs added for the analysis of the Fermi level (methods run: r²SCAN) used 9.9 vCPU-minutes.", "A calculation may also rest on runs that weren't added for it."]}}